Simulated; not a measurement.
{"title": "Ordered monolayers of R–COOH (R = 1H,1H,2H,2H-perfluorodecyl) on bare Cu₂O(111)", "method": "Plane-wave PAW DFT in VASP 6.6.1, at 0 K with no vibrations. rev-vdW-DF2 relaxed the structures, and r²SCAN+rVV10, optB88-vdW and BEEF-vdW are single points on those. The three vdW-DFs use VASP's recommended PAW datasets at 500 eV, and r²SCAN+rVV10 harder ones at 600 eV. The single points have real-space projectors, a dipole correction and on a metal a finer mesh of k-points than the relaxations. Smearing is Gaussian, of 0.15 eV on a metal and otherwise 0.03, and energies are extrapolated to none. At each density, rigid molecules with extended chains were packed from random starts, the learned potential PET-MAD-S with D3 relaxed and varied the best of those, and DFT relaxed the lowest few. The free molecule is the lowest of up to four conformers, with its chain extended. A second search on the potential began from the lowest arrangements of the heads and their protons that it had found with ethyl tails.", "known_errors": "This kind of calculation missed our marks against measured monolayers, each of which was compared at its measured density, or else at the one with the lowest energy per molecule. For 33 layers the change of work function was off by 0.5 to 0.6 eV (69 to 87%, by the functional), mostly too negative, which is about as poor as guessing one value. Only 8 of those were measured from a clean face, and there rev-vdW-DF2 was off by 0.4 eV (56%). The tilts of 22 were off by 23° (109%), mostly too large. The thicknesses of 13 were off by 18%, and the densities of 18 by 19%, both mostly too small. The energies are unchecked. A second, harder search of 55 random layers found a packing over 0.1 eV lower for 3 of them, by up to 0.3 eV (16%). It moved their changes of work function, which depend strongly on the packing, by about 0.14 eV (12%) on average, and by up to 1.6 eV. Finer k-points moved 16 layers' energies by at most 0.02 eV (0.3% on average). The layer is a perfect crystal with at most three molecules in its cell, on a flat face. So small a cell can space the heads unevenly, which overstates a layer's crowding. A real layer has disordered chains, domains and pinholes, and may rebuild the face, as thiolates do on Cu, Ag and Au by binding adatoms. The search started from the stated form of the head, with acidic protons free to move, so another form may be lower. No barrier to forming the layer, or to its falling apart, was calculated. The energies leave out the entropy that a gas loses on binding, and any solvent, so they don't by themselves say which density forms. ", "face": {"name": "bare Cu₂O(111)", "made": "The slab was cut from the bulk crystal, with 4 trilayers, of which the lowest 2 are held. Its back is bare and relaxed. It keeps the lattice constants of r²SCAN+rVV10, and was relaxed again in each layer's own cell.", "reference": "In some cells the clean face takes another form, which in rev-vdW-DF2 lowers its energy by 0.13 eV per nm², and changes its work function by -0.13 eV. The energies and changes of work function all count from that form, whose gain per area and vacuum level are from runs in one such cell.", "caveat": "This is the stoichiometric face, whose singly bonded Cu have sunk sideways, 1.6 Å from their sites, and move easily. A face without them may be more stable, and wasn't tried."}, "molecule": {"formula": "C₁₁H₅F₁₇O₂", "smiles": "OC(=O)CCC(F)(F)C(F)(F)C(F)(F)C(F)(F)C(F)(F)C(F)(F)C(F)(F)C(F)(F)F", "R": "1H,1H,2H,2H-perfluorodecyl"}, "equation": "R–COOH → RCOO* + H*", "notation": "* marks what is on the face, and a negative energy is downhill from the clean face and the gas. The H* is on one of the face's anions. A tilt is from the face's normal, and the thickness runs from the clean face's highest atom to each molecule's highest, both other than H, and is averaged over the cell's molecules. The change of work function is that of the vacuum level over the face, against that under the slab. It leaves out band bending.", "layers": [{"molecules_per_nm²": 3.23, "area_per_molecule_Å²": 31.0, "molecules_in_the_cell": 1, "k_points": "3×3", "energy_of_the_equation_per_molecule_eV": {"rev-vdW-DF2": -2.19, "r²SCAN+rVV10": -2.47, "optB88-vdW": -2.75, "BEEF-vdW": -2.2}, "energy_per_area_in_rev-vdW-DF2_eV_per_nm²": -7.1, "change_of_work_function_eV": {"rev-vdW-DF2": 0.65, "r²SCAN+rVV10": 0.63, "optB88-vdW": 0.66, "BEEF-vdW": 0.77}, "tilt_of_each_tail_degrees": [39], "thickness_Å": 13.6, "gauche_bonds_within_the_cell's_tails": 0, "each_molecule's_bonds_to_the_face_Å": ["O–Cu 1.86"], "packings_relaxed_with_the_potential": 218, "DFT's_other_packings_above_it_eV_per_molecule": [0.02, 0.08], "notes_on_the_results": {"doubts": ["One of the face's Cu has moved by 1.7 Å under the layer, and the values include that change of the face."]}}, {"molecules_per_nm²": 2.15, "area_per_molecule_Å²": 46.5, "molecules_in_the_cell": 2, "k_points": "1×3", "energy_of_the_equation_per_molecule_eV": {"rev-vdW-DF2": -2.09, "r²SCAN+rVV10": -2.37, "optB88-vdW": -2.58, "BEEF-vdW": -2.0}, "energy_per_area_in_rev-vdW-DF2_eV_per_nm²": -4.5, "change_of_work_function_eV": {"rev-vdW-DF2": 0.05, "r²SCAN+rVV10": 0.02, "optB88-vdW": 0.05, "BEEF-vdW": 0.12}, "tilt_of_each_tail_degrees": [64, 57], "thickness_Å": 10.0, "gauche_bonds_within_the_cell's_tails": 0, "each_molecule's_bonds_to_the_face_Å": ["O–Cu 1.86", "O–Cu 1.87"], "packings_relaxed_with_the_potential": 451, "DFT's_other_packings_above_it_eV_per_molecule": [0.05, 0.12], "doubts": ["Some of these results are doubtful; see the notes after them."], "notes_on_the_results": {"doubts": ["Protons moved as it relaxed. In each cell the molecules have given none to the face, where by the equation they give 2. The values are of the relaxed structure.", "One of the face's Cu has moved by 1.2 Å under the layer, and the values include that change of the face."]}}, {"molecules_per_nm²": 1.61, "area_per_molecule_Å²": 62.0, "molecules_in_the_cell": 1, "k_points": "2×3", "energy_of_the_equation_per_molecule_eV": {"rev-vdW-DF2": -2.13, "r²SCAN+rVV10": -2.4, "optB88-vdW": -2.61, "BEEF-vdW": -1.96}, "energy_per_area_in_rev-vdW-DF2_eV_per_nm²": -3.4, "change_of_work_function_eV": {"rev-vdW-DF2": -0.28, "r²SCAN+rVV10": -0.31, "optB88-vdW": -0.29, "BEEF-vdW": -0.24}, "tilt_of_each_tail_degrees": [70], "thickness_Å": 8.4, "gauche_bonds_within_the_cell's_tails": 0, "each_molecule's_bonds_to_the_face_Å": ["O–Cu 1.87"], "packings_relaxed_with_the_potential": 236, "DFT's_other_packings_above_it_eV_per_molecule": [0.01, 0.09, 0.31, 0.36], "doubts": ["Some of these results are doubtful; see the notes after them."], "notes_on_the_results": {"doubts": ["Protons moved as it relaxed. In each cell the molecules have given none to the face, where by the equation they give 1. The values are of the relaxed structure.", "One of the face's Cu has moved by 1.0 Å under the layer, and the values include that change of the face."]}}], "between_the_densities": {"molecules_per_nm²_with_the_lowest_energy_per_molecule": {"rev-vdW-DF2": 3.23, "r²SCAN+rVV10": 3.23, "optB88-vdW": 3.23, "BEEF-vdW": 3.23}, "one_density_is_within_0.05_eV_of_the_lowest_in_every_method": true, "energy_of_each_added_molecule_eV": {"from 1.61 to 2.15 per nm²": {"rev-vdW-DF2": -2.0, "r²SCAN+rVV10": -2.3, "optB88-vdW": -2.5, "BEEF-vdW": -2.1}, "from 2.15 to 3.23 per nm²": {"rev-vdW-DF2": -2.4, "r²SCAN+rVV10": -2.7, "optB88-vdW": -3.1, "BEEF-vdW": -2.6}}, "note": "An added molecule's energy is a small difference between two layers, which magnifies their errors several times."}, "structure_of_one_layer": {"molecules_per_nm²": 3.23, "cell_Å": [[2.991, -5.181, 0.0], [2.991, 5.181, 0.0], [0.0, 0.0, 42.0]], "atoms_Å": ["O 3.50 1.74 1.00 held", "Cu 0.98 -0.50 2.22 held", "Cu 2.12 2.66 1.72 held", "Cu 1.95 -2.58 1.63 held", "Cu 3.38 0.08 1.69 held", "O 3.50 -1.71 2.11 held", "O 2.84 -4.79 3.47 held", "Cu 3.04 -1.50 3.91 held", "Cu 4.33 1.22 4.16 held", "Cu 1.33 1.23 4.21 held", "Cu 2.77 3.87 4.25 held", "O 2.84 2.11 4.84 held", "O 2.77 -1.34 5.78", "Cu 2.80 2.08 6.67", "Cu 1.29 -0.48 6.54", "Cu 4.26 -0.49 6.54", "Cu 2.78 -3.06 6.54", "O 5.77 0.38 7.26", "O 2.76 2.09 8.51", "Cu 2.76 5.82 9.11", "Cu 4.21 -2.16 8.91", "Cu 4.31 3.03 8.89", "Cu 2.76 0.34 9.09", "O 2.76 -1.37 9.78", "O 5.63 2.70 11.93", "C 5.61 1.42 11.96", "O 5.69 0.62 10.96", "C 5.51 0.76 13.31", "C 6.92 0.41 13.82", "C 6.82 -0.42 15.09", "F 6.30 -1.68 14.79", "F 5.94 0.17 15.97", "C 8.19 -0.62 15.81", "F 9.01 -1.32 14.96", "F 8.73 0.62 16.01", "C 8.13 -1.38 17.19", "F 7.31 -0.67 18.02", "F 7.58 -2.61 16.97", "C 9.51 -1.56 17.91", "F 10.33 -2.28 17.09", "F 10.05 -0.32 18.11", "C 9.42 -2.30 19.29", "F 8.59 -1.59 20.11", "F 8.89 -3.54 19.09", "C 10.80 -2.47 20.03", "F 11.64 -3.19 19.23", "F 11.34 -1.23 20.24", "C 10.71 -3.19 21.42", "F 9.88 -2.49 22.24", "F 10.21 -4.45 21.24", "C 12.08 -3.34 22.17", "F 12.97 -4.05 21.43", "F 11.86 -4.01 23.32", "F 12.61 -2.14 22.46", "H 4.91 -0.16 13.21", "H 5.01 1.44 14.02", "H 7.48 1.33 14.04", "H 7.47 -0.18 13.08", "H 2.72 -1.89 10.85"]}, "run_times": ["rev-vdW-DF2 relaxation of a molecule in VASP, with the learned potential PET-MAD-S choosing the steps, 2 runs (35 atoms): 858 to 1,319 s each on 32 vCPUs (AMD EPYC).", "single points of a molecule in VASP, in rev-vdW-DF2, optB88-vdW, BEEF-vdW (35 atoms): 770 s on 32 vCPUs (Intel Xeon).", "single points of a molecule in VASP, in r²SCAN+rVV10 (35 atoms): 726 s on 32 vCPUs (AMD EPYC).", "search over packings with the learned potential PET-MAD-S and D3, 14 runs (35 to 83 atoms): 181 to 765 s each on 16 vCPUs (AMD EPYC, Intel Xeon).", "rev-vdW-DF2 relaxation in VASP, with the learned potential PET-MAD-S choosing the steps, 15 runs (59 to 142 atoms): 805 to 35,988 s each on 32 vCPUs (AMD EPYC, Intel Xeon).", "rev-vdW-DF2 relaxation in VASP, with the learned potential PET-MAD-S choosing the steps, 4 runs (24 to 48 atoms): 1,128 to 2,793 s each on 16 vCPUs (AMD EPYC, Intel Xeon).", "single points in VASP, in rev-vdW-DF2, optB88-vdW, BEEF-vdW, 4 runs (59 to 142 atoms): 441 to 3,459 s each on 32 vCPUs (AMD EPYC).", "single points in VASP, in r²SCAN+rVV10, 6 runs (24 to 142 atoms): 332 to 2,086 s each on 32 vCPUs (AMD EPYC).", "single points in VASP, in rev-vdW-DF2, with spin, 3 runs (59 to 142 atoms): 649 to 2,046 s each on 32 vCPUs (AMD EPYC, Intel Xeon).", "single points in VASP, in rev-vdW-DF2, optB88-vdW, BEEF-vdW, 2 runs (24 to 48 atoms): 1,032 to 1,670 s each on 16 vCPUs (AMD EPYC).", "search over packings with the learned potential PET-MAD-S and D3, 7 runs (94 to 142 atoms): 814 to 2,688 s each on 32 vCPUs (AMD EPYC, Intel Xeon)."]}